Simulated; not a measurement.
{"series": "The slip by [1 0 0] on (0 1 0) in MnP-type crystals", "what_changes": "the crystal", "about": "These values are gathered from the members' own records, and the series may have further members that aren't given here. A pair of members is compared in the methods that have both. The methods disagree on it if two put it in opposite orders, each by more than any stated margin, and it's otherwise too close to tell if one is within that margin. Signs are counted likewise. A percentage is null where the mean size is within the margin. Agreement between methods doesn't show that they're right.", "quantities": [{"quantity": "the highest energy on the straight path, in mJ/m²", "methods_and_checks": ["r²SCAN relaxed a member in the DFT code, with plane waves and PAW, and any other functional is a single point on that structure, scaled to its own volume but for HSE06 and TASK. The energy of slip hasn't been checked against measurements."], "members": [{"member": "NiSi", "r2SCAN": 1830.0, "PBEsol": 1836.0, "RPBE": 1579.0, "LDA": 1871.0}, {"member": "NiGe", "r2SCAN": 1730.0, "PBEsol": 1737.0, "RPBE": 1426.0, "LDA": 1850.0}, {"member": "PdSi", "r2SCAN": 1270.0, "PBEsol": 1384.0, "RPBE": 1103.0, "LDA": 1471.0}, {"member": "PdGe", "r2SCAN": 1227.0, "PBEsol": 1317.0, "RPBE": 1008.0, "LDA": 1416.0}, {"member": "IrSi", "r2SCAN": 1642.0, "PBEsol": 1706.0, "RPBE": 1504.0, "LDA": 1758.0}, {"member": "PtSi", "r2SCAN": 1800.0, "PBEsol": 1805.0, "RPBE": 1569.0, "LDA": 1876.0}, {"member": "PtGe", "r2SCAN": 1651.0, "PBEsol": 1639.0, "RPBE": 1361.0, "LDA": 1720.0}], "agreement": {"margin": 5.0, "all methods": {"on_each_member's_sign": {"agree": 7, "disagree": 0}, "on_each_pair's_order": {"agree": 18, "disagree": 2, "too_close_to_tell": 1}}, "PBEsol against r2SCAN": {"on_each_member's_sign": {"agree": 7, "disagree": 0}, "on_each_pair's_order": {"agree": 20, "disagree": 1}, "mean_difference": 39.1, "mean_absolute_difference_as_percent_of_the_mean_size": 2.7, "mean_absolute_difference_in_changes_between_members_as_percent_of_their_mean_size": 20.5}, "RPBE against r2SCAN": {"on_each_member's_sign": {"agree": 7, "disagree": 0}, "on_each_pair's_order": {"agree": 19, "disagree": 2}, "mean_difference": -229.0, "mean_absolute_difference_as_percent_of_the_mean_size": 14.3, "mean_absolute_difference_in_changes_between_members_as_percent_of_their_mean_size": 26.2}, "LDA against r2SCAN": {"on_each_member's_sign": {"agree": 7, "disagree": 0}, "on_each_pair's_order": {"agree": 19, "disagree": 1, "too_close_to_tell": 1}, "mean_difference": 116.0, "mean_absolute_difference_as_percent_of_the_mean_size": 7.3, "mean_absolute_difference_in_changes_between_members_as_percent_of_their_mean_size": 25.8}}}]}